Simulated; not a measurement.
{"formula": "Na3HoBr6", "space_group": "R3", "property": "effective masses", "method": {"name": "r²SCAN+rVV10 without spin–orbit coupling or phonons, as the bare bands' conductivity masses, averaged over each edge's carriers at 300 K", "program": "Our DFT code and BoltzTraP2 26.3.1"}, "notes": ["A carrier's mass is the harmonic mean over directions.", "The distance to the next band is the least at one k-point, among the states within 0.1 eV of the edge.", "Real 4f levels, which are left out, can lie within the gap, and then take the place of a band edge.", "Coordinates of k are in the reciprocal axes of the conventional cell.", "The remaining notes are on the crystal's structure and ground state.", "Ho is calculated as trivalent, with its 4f electrons held in the core, so their moment and levels are left out. Its PAW file is pslibrary's, regenerated with an added f projector that was set by agreement with VASP.", "The gap in r²SCAN+rVV10 is usually too narrow, but the 4f levels that are left out, above all Pr's and Tb's, can really lie inside a wide gap, and make the real one narrower still."], "caution": "Some of these results are doubtful; see the notes after them.", "structure": {"cell": {"a": 7.245, "c": 19.639}, "sites": [["Na", "3a", 0, 0, 0], ["Na", "3a", 0, 0, 0.1939], ["Na", "3a", 0, 0, 0.4929], ["Ho", "3a", 0, 0, 0.6867], ["Br", "9b", -0.0015, 0.3603, 0.4295], ["Br", "9b", 0.0323, 0.6701, 0.2655]], "relaxed_in": "r²SCAN+rVV10", "starting_structure": "a guess, made by putting other elements into another crystal's structure, and relaxing or resizing it with learned potentials"}, "values": {"electron_mass_mₑ": 3.6, "electron_masses_by_direction_mₑ": {"in the ab plane": 2.6, "along c": 14}, "electron_density_of_states_mass_mₑ": 7.6, "effective_density_of_conduction_states_at_300_K_per_cm3": 5.3e+20, "conduction_bottom_at": "zone-boundary point k = (0, 0.5, 1)", "distance_to_the_next_conduction_band_eV": 0.02, "hole_mass_mₑ": 4.2, "hole_masses_by_direction_mₑ": {"in the ab plane": 6.2, "along c": 2.6}, "hole_density_of_states_mass_mₑ": 4.5, "effective_density_of_valence_states_at_300_K_per_cm3": 2.4e+20, "valence_top_at": "Γ", "distance_to_the_next_valence_band_eV": 0.0}, "ground_state": {"method": "r²SCAN+rVV10", "program": "our DFT code", "energy_above_hull_meV_per_atom": 6, "magnetic_order_without_4f_moments": "none"}, "notes_on_the_results": {"notes": ["The remaining notes are on the crystal's structure and ground state.", "Learned potentials relaxed some other structures of this formula and put them higher, and DFT didn't calculate them, so one may still be lower."], "on_the_method": {"known_error": "We have no test on bands as narrow as its electrons' and holes', whose masses depend strongly on the functional, and whose real carriers often hop as small polarons."}}, "run_times": {"this_property": ["Our DFT code, r²SCAN+rVV10 single point with band energies, 5 runs (10 atoms, 50 k-points): from 15 s (bands at 40 k-points) to 43 s (bands at 260 k-points) on 16 vCPUs (Intel Xeon), summing to 2.2 min.", "Our DFT code, r²SCAN+rVV10 single point with band energies (10 atoms, 50 k-points, bands at 20 k-points): 20 s on 4 vCPUs (Intel Xeon).", "BoltzTraP2, band interpolation and Boltzmann transport (10 atoms, 11 bands, 570 irreducible k-points): 23 s on 4 vCPUs (AMD EPYC).", "Together these used 38 vCPU-minutes."]}}